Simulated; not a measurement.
{"series": "Adsorption of SiMe2(NMe2)2 on rutile TiO₂(110)", "what_changes": "how the surface is ended", "about": "These values are gathered from the members' own records, and the series may have further members that aren't given here. A pair of members is compared in the methods that have both. The methods disagree on it if two put it in opposite orders, each by more than any stated margin, and it's otherwise too close to tell if one is within that margin. Signs are counted likewise. A percentage is null where the mean size is within the margin. Agreement between methods doesn't show that they're right.", "quantities": [{"quantity": "adsorption energy, in eV", "methods_and_checks": ["Plane-wave PAW DFT, with one adsorbate in a periodic slab's cell. A learned potential proposed the poses, r²SCAN+rVV10 relaxed the best, and the other functionals took its lowest structure, which they relaxed again on metals and left as it was elsewhere, so another form may be lower in them. Each value is for the lowest structure found in which the adsorbate stays whole, counted from the clean slab and the free adsorbate, and is negative for binding. A member that reacted in every start, or in effect in its lowest structure, is missing. Reactions weren't searched for and no barrier was calculated, so a member with no remark on a lower product may be only metastable too. Members can also differ in their cell, as each one's coverage shows, and unlike surfaces in their slab's thickness and in how fully they're ended."], "members": [{"member": "bare rutile TiO₂(110)", "note": "0.9 per nm²; N bonded to the surface's Ti at 2.54 Å; its class is unchecked against measurements", "r²SCAN+rVV10": -1.43, "rev-vdW-DF2": -1.08, "RPBE-D3": -1.31, "HSE06-D3": -1.56, "ωB97M-V": -1.6}, {"member": "chlorinated rutile TiO₂(110), with 2.6 terminal Cl and 2.6 bridging Cl per nm²", "note": "0.9 per nm²; H partly bonded to the surface's Ti at 2.60 Å; its class is unchecked against measurements; its own record has a doubt", "r²SCAN+rVV10": -0.99, "rev-vdW-DF2": -0.9, "RPBE-D3": -1.01, "HSE06-D3": -0.93}, {"member": "fluorinated rutile TiO₂(110), with 5.2 terminal F and 5.2 bridging F per nm²", "note": "0.9 per nm²; no bond to the surface; counted from a metastable form of the clean slab; its class is unchecked against measurements; its own record has a doubt", "r²SCAN+rVV10": -1.27, "rev-vdW-DF2": -1.17, "RPBE-D3": -1.26, "HSE06-D3": -0.88}], "agreement": {"margin": 0.05, "all methods": {"on_each_member's_sign": {"agree": 3, "disagree": 0}, "on_each_pair's_order": {"agree": 1, "disagree": 1, "too_close_to_tell": 1}}, "rev-vdW-DF2 against r²SCAN+rVV10": {"on_each_member's_sign": {"agree": 3, "disagree": 0}, "on_each_pair's_order": {"agree": 2, "disagree": 1}, "mean_difference": 0.18, "mean_absolute_difference_as_percent_of_the_mean_size": 14.6, "mean_absolute_difference_in_changes_between_members_as_percent_of_their_mean_size": 59.1}, "RPBE-D3 against r²SCAN+rVV10": {"on_each_member's_sign": {"agree": 3, "disagree": 0}, "on_each_pair's_order": {"agree": 2, "disagree": 0, "too_close_to_tell": 1}, "mean_difference": 0.0367, "mean_absolute_difference_as_percent_of_the_mean_size": 4.1, "mean_absolute_difference_in_changes_between_members_as_percent_of_their_mean_size": 31.8}, "HSE06-D3 against r²SCAN+rVV10": {"on_each_member's_sign": {"agree": 3, "disagree": 0}, "on_each_pair's_order": {"agree": 2, "disagree": 0, "too_close_to_tell": 1}, "mean_difference": 0.107, "mean_absolute_difference_as_percent_of_the_mean_size": 15.7, "mean_absolute_difference_in_changes_between_members_as_percent_of_their_mean_size": 118.2}}}]}